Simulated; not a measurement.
{"formula": "BaPt5Sn2", "space_group": "Immm", "property": "orbital make-up of the electronic states", "method": {"name": "r²SCAN, with Löwdin's projections of the states", "program": "our DFT code", "known_error": "In our tests on 61 crystals, our DFT code and VASP agreed within 0.05 eV on a centre and 1 point on a share nine times in ten, but another choice of orbitals often changes a share by 10 to 60% of itself, and typically moves a centre by 0.1 eV, or by 0.3 for an early metal's d and 0.7 for a metal's p."}, "notes": ["Our DFT code projects the states on free atoms' orbitals, made orthogonal by Löwdin's method, and our own script averages over energy, so counts and shares are approximate.", "A shell's centre is the mean energy of the middle 80% of its filled states, over all its element's atoms, and its marks are the means around their 10% and 90% points. Its count includes its share of the bonds, so a formally empty shell has one too.", "Energies are from the Fermi level, and states are counted down to −12 eV, or −17 for Ba 5p, Sn 5s and Sn 5p. A shell may have gaps between its marks, so its centre is a mean and needn't be a level. Weight in a distant band can pull a mark far out, and the centre too.", "Densities of states are of both spins, and are converged to about 5%, except beside narrow peaks and in dips. Those at the Fermi level are averaged over about 0.1 eV, so beside a steep edge they take in its tail.", "The rest of the states lies in shells that aren't named, such as most elements' outer s, or in no orbital, as between the atoms. Most metals' empty p shells aren't projected on, so their neighbours' counts and shares take in part of that weight.", "The empty d shell of Ba is projected on for the shares, and not for the counts.", "The d shell of Ba is wide enough to take in part of the neighbours' states, so its weight at the Fermi level can be too high.", "These states are calculated without spin–orbit coupling, which would split Ba 5p, Pt 5d and Sn 5p."], "values": {"filled_shells": {"Ba 5p": {"electrons_per_atom": 6.0, "centre_eV": -13.17, "lower_mark_eV": -13.4, "upper_mark_eV": -11.8}, "Pt 5d": {"electrons_per_atom": 9.1, "centre_eV": -3.18, "lower_mark_eV": -5.2, "upper_mark_eV": -1.4}, "Sn 5s": {"electrons_per_atom": 1.5, "centre_eV": -8.1, "lower_mark_eV": -10.0, "upper_mark_eV": -2.1}, "Sn 5p": {"electrons_per_atom": 2.7, "centre_eV": -4.05, "lower_mark_eV": -6.8, "upper_mark_eV": -0.7}}, "states_at_the_fermi_level_per_eV_per_atom": 0.57, "mean_states_per_eV_per_atom_in_ranges_from_the_fermi_level": {"−1.5 to 0 eV": 0.58, "−0.3 to 0 eV": 0.47, "0 to 0.3 eV": 0.55, "0 to 1.5 eV": 0.45}, "shares_at_the_fermi_level_percent": {"Pt 5d": 52, "Sn 5p": 22, "Ba 5d": 10, "Sn 5s": 2, "the rest": 14}, "states_at_the_fermi_level_per_eV_per_atom_of_its_element": {"Ba 5d": 0.44, "Pt 5d": 0.47, "Sn 5s": 0.051, "Sn 5p": 0.5}}, "structure": {"cell": {"a": 4.149, "b": 7.384, "c": 10.7}, "sites": [["Ba", "2a", 0, 0, 0], ["Pt", "2d", 0.5, 0, 0.5], ["Pt", "8l", 0, 0.189, 0.3649], ["Sn", "4j", 0.5, 0, 0.2539]], "relaxed_in": "r²SCAN", "starting_structure": "a guess, made by putting other elements into a known structure and scaling its cell"}, "ground_state": {"method": "r²SCAN", "program": "our DFT code", "energy_above_hull_meV_per_atom": 124, "magnetic_order": "none"}, "notes_on_the_results": {"notes": ["Within 1.5 eV of the Fermi level the density of states, per eV and atom and averaged over about 0.1 eV, is highest (1.06) at the lower end of that range. Within 1.5 eV of the Fermi level it is lowest (0.34) at the upper end of that range."]}, "run_times": {"this_property": ["Our DFT code, r²SCAN single point with density of states, 2 runs (8 atoms, 10×10×10 k-mesh, 18×18×18 k-mesh for the density of states): 58 to 59 s each on 16 vCPUs (AMD EPYC).", "Of these, the runs added for the analysis of the shells (methods run: r²SCAN) used 16 vCPU-minutes.", "Of these, the runs added for the analysis of the Fermi level (methods run: r²SCAN) used 15 vCPU-minutes.", "A calculation may also rest on runs that weren't added for it."]}}